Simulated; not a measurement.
{"formula": "CrPd2", "space_group": "Pnma", "property": "plasma frequency and Fermi velocity", "method": {"name": "r²SCAN", "program": "The DFT code and BoltzTraP2 26.3.1", "known_error": "In our tests on 28 metals, its plasma frequencies missed the measured ones by 13% in the median and were mostly too high, most of all in the magnets Fe and FeSn, at 1.7 and 2.6 times the measured."}, "notes": ["BoltzTraP2 interpolated the bands from 3472 irreducible k-points. The sums over the Fermi surface are at 300 K, without spin–orbit coupling, averaged over magnetic domains. The plasma frequency is Drude's, unscreened. All electrons are taken to have one mean free path λ, which isn't calculated. Correlations that make electrons heavier are left out.", "These are the figures of the magnetic order that is given, and can change much with that order.", "The remaining notes are on the crystal's structure and ground state.", "r²SCAN can give a metal moments that are too large, or that the real one lacks, and can choose the wrong order.", "r²SCAN's large moments on Cr made several metals' volumes over 5% too large in our tests."], "caution": "The crystal's structure or ground state is in some doubt; see the notes after the results.", "structure": {"cell": {"a": 5.467, "b": 3.963, "c": 8.175}, "sites": [["Cr", "4c", 0.1429, 0.25, 0.0915], ["Pd", "4c", 0.1014, 0.25, 0.7596], ["Pd", "4c", 0.1407, 0.25, 0.4223]], "relaxed_in": "r²SCAN", "starting_structure": "a guess, made by putting other elements into another crystal's structure, and relaxing or resizing it with learned potentials"}, "values": {"plasma_frequency_eV": 2.95, "rms_fermi_velocity_1e5_m_per_s": 2.19, "resistivity_times_mean_free_path_1e-16_ohm_m2": 14.3, "lowest_plasma_frequency_eV": 2.53, "highest_plasma_frequency_eV": 3.18, "resistivity_times_mean_free_path_along_best_axis_1e-16_ohm_m2": 12.7, "resistivity_times_mean_free_path_along_worst_axis_1e-16_ohm_m2": 18.8}, "ground_state": {"method": "r²SCAN", "program": "dft", "energy_above_hull_meV_per_atom": 0, "magnetic_order": "antiferromagnetic"}, "notes_on_the_results": {"notes": ["The plasma frequency is 3.18 eV along c, 3.11 along a and 2.53 along b, with a root mean square of 2.95. On their own k-mesh, these sums have 1.03 states per eV and atom at the Fermi level.", "The resistivity times λ is 12.7 × 10⁻¹⁶ Ω m² along a, 13.0 along c and 18.8 along b, with a harmonic mean of 14.3.", "The remaining notes are on the crystal's structure and ground state.", "Learned potentials relaxed some other structures of this formula and put them higher, and DFT didn't calculate them, so one may still be lower.", "In its magnetic order, a distortion shifts atoms by up to 0.02 Å, which is averaged out in the structure that is given."]}, "run_times": {"this_property": ["r²SCAN single point with band energies, 36 runs (24 atoms, 250 k-points, spin-polarised): from 60 s (bands at 148 k-points) to 3.1 min (bands at 205 k-points) on 16 vCPUs, summing to 72 min.", "BoltzTraP2, band interpolation and Boltzmann transport, 4 runs (24 atoms, 36 bands): from 5 s (66 irreducible k-points) to 13 s (1,230 irreducible k-points) on 4 vCPUs (Intel Xeon), summing to 30 s.", "BoltzTraP2, band interpolation and Boltzmann transport (24 atoms, 36 bands, 3,472 irreducible k-points): 46 s on 32 vCPUs (AMD EPYC).", "Together these used 20 vCPU-hours."]}}